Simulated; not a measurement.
{"material": "P-6m2 WC(11-20) on P-3m1 ZrS₂(0001)", "family": "metals on semiconductors and insulators", "design": {"substrate": "ZrS2", "film": "WC", "fit": 1}, "method": "One abrupt interface between two stoichiometric slabs in vacuum, at 0 K, with the film strained to the substrate. Indices are on the axes of each space group's standard setting. Each crystal was relaxed beforehand in r²SCAN+rVV10 in VASP. The learned potential PET-MAD ranked its faces and endings, and with D3 chose the arrangement, and but for magnetic metals and some other magnets set the film's thinning and inner displacements and each slab's far face, which DFT holds as they are. r²SCAN+rVV10 in our DFT code (PAW, 480 eV, dipole correction) relaxed up to 6 Å on each side of the interface, and the same atoms of each slab alone, for up to three pairs of endings. The values are those of the pair with the highest work of separation less the cost of its two cuts, which is the potential's less what the bare slabs gain in DFT. Band edges are those of the unstrained bulk crystals in HSE06, plus any spin–orbit shift from r²SCAN in VASP, lined up by the atoms' potentials in each slab's middle, and followed to the interface along any field there.", "check_against_measurements": {"summary": "The barriers were compared with published measurements on 249 pairs, whatever face was measured and with a pair's two barriers related by its measured gap, and were 0.45 eV off for electrons and 0.53 for holes (root mean square), with the largest misses on wide gaps. Their differences between two substrates under one metal beat predicting none, though for electrons only narrowly without the gaps of over 5 eV, but those between two metals on one substrate didn't: they were 0.44 eV off against 0.38, though 70% of those measured at 0.2 eV or more had the right sign. The works were compared with those of 62 pairs, mostly from liquid drops on ceramics or glass and then raised by 28% (the median by which the solid metals' calculated surface energies exceed their liquids' measured surface tensions), and were 0.76 J/m² too high on average, most of all on nitrides, SiC and diamond, and their differences were worse than predicting none (1.04 against 0.54 J/m²). The dipole is unchecked. Where two metals' barriers were calculated to differ by 0.65 eV or more, the measured difference was typically a third of that, so a ranking of metals is the calculation's, and may not hold in real contacts. The 25 electron barriers that were calculated at 0.6 eV or less, with 1.5 eV or more for holes, were 0.5 eV too low on average. About a fifth of the library was added after this comparison: most of its magnets, ordered alloys and semimetals, every crystal of over 24 atoms, and those with Pr, Nd or a noble gas. Eleven electron barriers with those metals, seven of them Cr's, were then 0.77 eV off, or 0.43 without Cr on BN, which was 2.2 eV too low. Three more were stopped unfinished.", "properties": {"electron barrier": {"bar": "missed, with an error in a change of substrate of 0.63 eV, against a bar of 0.40 and 1.31 for predicting no change", "least_change_taken_as_resolved": "0.65 eV"}, "hole barrier": {"bar": "missed, with an error in a change of substrate of 0.80 eV, against a bar of 0.40 and 1.71 for predicting no change", "least_change_taken_as_resolved": "0.8 eV"}}, "failed": {"a barrier's change between two metals on one substrate": "an error of 0.44 eV, against a bar of 0.40 and 0.38 for predicting no change", "work of separation": "an error in a change of 1.04 J/m², against a bar of 0.45 and 0.54 for predicting no change"}}, "known_limit": "Against measurements of liquid metals on crystals with a gap, this method's works of separation did worse than predicting no change. They are those of ideal, clean faces, and can be many times the measured ones, above all on diamond, SiC and nitrides.", "warnings": ["Nothing tests how far the two crystals would react in time, or whether this interface could be grown. Other faces, endings or oxygen contents can give very different values."], "caution": "Some of these results are doubtful; see the notes after them.", "substrate": {"formula": "ZrS2", "space_group": "P-3m1", "lattice_lengths_A": [3.678, 3.678, 5.856], "face": "(0001)", "cells_in_the_ending": 1, "outer_planes_before_relaxing": "S, Zr at 1.4 Å, S at 2.9 Å", "on_the_relaxed_bare_face": "each element's outermost atom lies at a depth of 0.0 Å for S and 1.4 Å for Zr", "hse06_gap_eV": 1.67, "r2scan_rvv10_gap_without_spin_orbit_coupling_eV": 1.17, "spin_orbit_coupling_included": true, "bare_ionisation_energy_eV": 6.84, "bare_electron_affinity_eV": 5.17}, "film": {"formula": "WC", "space_group": "P-6m2", "lattice_lengths_A": [2.905, 2.905, 2.833], "face": "(11-20)", "cells_in_the_ending": 1, "outer_planes_before_relaxing": "WC, WC at 1.5 Å, WC at 2.9 Å", "on_the_relaxed_bare_face": "each element's outermost atom lies at a depth of 0.0 Å for W and 0.0 Å for C", "note": "The lattice lengths are the unstrained crystal's, and the bare levels the strained film's.", "bare_work_function_eV": 4.72}, "fit": "6 cells of WC(11-20) on 7 of ZrS₂(0001), with [1-10-3] along [5-4-10], in 82.0 Å² and 180 atoms; the film is strained by −0.8% and −3.3% in the plane and +1.2% along its normal", "values": {"electron_barrier_eV": 0.2, "hole_barrier_eV": 1.47, "work_of_separation_J_per_m2": 1.24, "shortest_distance_across_A": 2.43, "interface_dipole_eV": -0.65}, "standard_errors": {"electron_barrier_eV": 0.2, "hole_barrier_eV": 0.2, "interface_dipole_eV": 0.2}, "definitions": {"electron_barrier_eV": "The substrate's conduction edge less the Fermi level.", "hole_barrier_eV": "The Fermi level less the substrate's valence edge.", "work_of_separation_J_per_m2": "The energy to part the interface into two relaxed slabs, with the film still strained.", "shortest_distance_across_A": "The shortest distance between an atom of the substrate and one of the film.", "interface_dipole_eV": "How far joining raises the film's levels against the substrate's, from where a common vacuum level puts them.", "standard_errors": "Rough allowances for tied endings, a field in a slab, charge in r²SCAN's bands or a semimetal's gap on the k-mesh. They aren't statistical, and leave out the method's own error."}, "search": ["the learned potential PET-MAD, with D3's dispersion, relaxed 32 placings, and has a work of separation of 1.46 J/m² for this one", "ZrS₂ ends, before relaxing and in one cell of its face, in S, Zr at 1.4 Å, S at 2.9 Å", "WC ends, before relaxing and in one cell of its face, in WC, WC at 1.5 Å, WC at 2.9 Å"], "other_endings": [], "bonding": "shortest distance across 2.43 Å (W–S, the film's atom first); contacts within 1.17 times their covalent radii and 0.7 Å of both atoms' shortest: W–S 9.8 per nm² at 2.43–2.83 Å", "structure": {"cell_A": [[-1.839, 9.555, 0.0], [-7.356, -6.37, 0.0], [0.0, 0.0, 46.08]], "symbols": "S Zr S S Zr S S Zr S S Zr S S Zr S S Zr S S Zr S S Zr S S Zr S S Zr S S Zr S S Zr S S Zr S S Zr S S Zr S S Zr S S Zr S S Zr S S Zr S S Zr S S Zr S S Zr S S Zr S S Zr S S Zr S S Zr S S Zr S S Zr S W C W C W C W C W C W C W C W C W C W C W C W C W C W C W C W C W C W C W C W C W C W C W C W C W C W C W C W C W C W C W C W C W C W C W C W C W C W C W C W C W C W C W C W C W C W C W C W C", "substrate_atoms": 84, "positions_from_the_learned_potential_A": [[-3.68, -2.13, 6.71], [-5.52, -3.2, 8.14], [-5.52, -1.07, 9.58], [-3.68, -2.12, 12.5], [-5.52, -3.19, 13.94], [-5.52, -1.06, 15.38], [-3.68, -2.12, 18.36], [-5.52, -3.19, 19.8], [-5.52, -1.06, 21.24], [-3.84, -2.25, 24.22], [-5.65, -3.29, 25.9], [-5.14, -1.07, 27.27], [-5.52, 1.05, 6.71], [-7.36, -0.01, 8.14], [-7.36, 2.12, 9.58], [-5.52, 1.06, 12.5], [-7.36, -0.0, 13.94], [-7.36, 2.12, 15.38], [-5.52, 1.06, 18.36], [-7.36, -0.0, 19.8], [-7.36, 2.12, 21.24], [-5.71, 1.01, 24.34], [-7.35, -0.06, 26.2], [-7.39, 2.34, 27.16], [-1.84, 1.05, 6.71], [-3.68, -0.01, 8.14], [-3.68, 2.12, 9.58], [-1.84, 1.06, 12.5], [-3.68, -0.0, 13.94], [-3.68, 2.12, 15.38], [-1.84, 1.06, 18.36], [-3.68, -0.0, 19.8], [-3.68, 2.12, 21.24], [-1.79, 1.1, 23.93], [-3.58, 0.01, 25.25], [-3.64, 2.03, 26.85], [-3.68, 4.24, 6.71], [-5.52, 3.17, 8.14], [-5.52, 5.3, 9.58], [-3.68, 4.25, 12.5], [-5.52, 3.19, 13.94], [-5.52, 5.31, 15.38], [-3.68, 4.25, 18.36], [-5.52, 3.19, 19.8], [-5.52, 5.31, 21.24], [-3.75, 4.22, 24.05], [-5.54, 3.17, 25.55], [-5.31, 5.47, 27.08], [-7.36, 4.24, 6.71], [-1.84, 9.54, 8.14], [-7.36, -4.25, 9.58], [-7.36, 4.25, 12.5], [0.0, 0.0, 13.94], [-7.36, -4.25, 15.38], [-7.36, 4.25, 18.36], [0.0, 0.0, 19.8], [-7.36, -4.25, 21.24], [-7.33, 4.36, 24.22], [-0.04, 0.01, 25.43], [-7.62, -4.43, 27.16], [-7.36, -2.13, 6.71], [-1.84, 3.17, 8.14], [-1.84, 5.3, 9.58], [-7.36, -2.12, 12.5], [-1.84, 3.19, 13.94], [-1.84, 5.31, 15.38], [-7.36, -2.12, 18.36], [-1.84, 3.19, 19.8], [-1.84, 5.31, 21.24], [-7.23, -2.02, 24.44], [-1.86, 3.23, 25.45], [-2.13, 5.17, 27.01], [-1.84, 7.42, 6.71], [-3.68, 6.36, 8.14], [-1.84, -1.07, 9.58], [-1.84, 7.43, 12.5], [-3.68, 6.37, 13.94], [-1.84, -1.06, 15.38], [-1.84, 7.43, 18.36], [-3.68, 6.37, 19.8], [-1.84, -1.06, 21.24], [-1.59, 7.36, 24.25], [-3.58, 6.43, 25.33], [-1.88, -0.98, 26.85], [-4.65, 0.84, 39.37], [-4.83, -1.18, 39.32], [-6.43, -0.7, 38.01], [-3.07, 0.35, 38.0], [-4.59, 0.89, 36.51], [-4.91, -1.25, 36.51], [-6.43, -0.71, 35.05], [-3.07, 0.34, 35.05], [-4.59, 0.88, 33.57], [-4.91, -1.25, 33.57], [-6.43, -0.71, 32.1], [-3.06, 0.34, 32.1], [-4.59, 0.88, 30.62], [-4.88, -1.26, 30.59], [-6.49, -0.74, 29.21], [-2.96, 0.41, 29.37], [-0.97, 4.02, 39.37], [-1.15, 2.0, 39.32], [-2.75, 2.48, 38.01], [-6.75, -2.84, 38.0], [-0.91, 4.07, 36.51], [-1.23, 1.94, 36.51], [-2.76, 2.48, 35.05], [-6.75, -2.84, 35.05], [-0.92, 4.07, 33.56], [-1.24, 1.94, 33.56], [-2.75, 2.47, 32.09], [-6.75, -2.83, 32.1], [-0.92, 4.07, 30.59], [-1.24, 1.94, 30.55], [-2.85, 2.42, 29.14], [-6.68, -2.78, 29.32], [-2.81, -1.29, 39.37], [-4.83, 6.25, 39.32], [-4.59, -2.83, 38.01], [-3.07, 7.78, 38.0], [-2.75, -1.24, 36.51], [-4.91, 6.18, 36.51], [-4.59, -2.83, 35.05], [-3.07, 7.77, 35.05], [-2.75, -1.24, 33.57], [-4.91, 6.18, 33.57], [-4.59, -2.83, 32.09], [-3.07, 7.78, 32.1], [-2.74, -1.24, 30.6], [-4.92, 6.19, 30.58], [-4.67, -2.88, 29.1], [-2.93, 7.84, 29.36], [-6.49, -4.47, 39.37], [-8.51, 3.07, 39.32], [-0.91, 0.36, 38.01], [-6.75, 4.59, 38.0], [-6.43, -4.42, 36.51], [-8.59, 3.0, 36.51], [-0.92, 0.35, 35.05], [-6.75, 4.59, 35.05], [-6.44, -4.42, 33.57], [-8.59, 3.0, 33.57], [-0.92, 0.36, 32.08], [-6.75, 4.6, 32.13], [-6.44, -4.42, 30.63], [-8.6, 3.02, 30.59], [-0.96, 0.31, 29.09], [-6.7, 4.66, 29.41], [-2.81, 6.15, 39.37], [-2.99, 4.13, 39.32], [-4.59, 4.61, 38.01], [-1.23, 5.66, 38.0], [-2.75, 6.19, 36.51], [-3.07, 4.06, 36.51], [-4.59, 4.6, 35.05], [-1.24, 5.65, 35.05], [-2.75, 6.19, 33.57], [-3.07, 4.06, 33.56], [-4.59, 4.6, 32.11], [-1.23, 5.66, 32.1], [-2.75, 6.2, 30.61], [-3.07, 4.05, 30.58], [-4.68, 4.54, 29.22], [-1.16, 5.72, 29.31], [-6.49, 2.96, 39.37], [-6.67, 0.94, 39.32], [-8.27, 1.42, 38.01], [-4.91, 2.47, 38.0], [-6.43, 3.01, 36.51], [-6.75, 0.88, 36.51], [-8.27, 1.41, 35.05], [-4.91, 2.47, 35.05], [-6.43, 3.01, 33.57], [-6.75, 0.87, 33.57], [-8.28, 1.42, 32.1], [-4.9, 2.47, 32.12], [-6.44, 3.01, 30.66], [-6.74, 0.87, 30.63], [-8.25, 1.38, 29.18], [-4.85, 2.55, 29.4]], "relaxed_positions_A": [[-3.68, -2.13, 6.71], [-5.52, -3.2, 8.14], [-5.52, -1.07, 9.58], [-3.68, -2.12, 12.5], [-5.52, -3.19, 13.94], [-5.52, -1.06, 15.38], [-3.68, -2.12, 18.36], [-5.52, -3.19, 19.8], [-5.52, -1.06, 21.24], [-3.82, -2.18, 24.28], [-5.63, -3.19, 25.97], [-5.16, -0.97, 27.3], [-5.52, 1.05, 6.71], [-7.36, -0.01, 8.14], [-7.36, 2.12, 9.58], [-5.52, 1.06, 12.5], [-7.36, 0.0, 13.94], [-7.36, 2.12, 15.38], [-5.52, 1.06, 18.36], [-7.36, 0.0, 19.8], [-7.36, 2.12, 21.24], [-5.68, 1.14, 24.39], [-7.32, 0.02, 26.21], [-7.54, 2.39, 27.2], [-1.84, 1.05, 6.71], [-3.68, -0.01, 8.14], [-3.68, 2.12, 9.58], [-1.84, 1.06, 12.5], [-3.68, 0.0, 13.94], [-3.68, 2.12, 15.38], [-1.84, 1.06, 18.36], [-3.68, 0.0, 19.8], [-3.68, 2.12, 21.24], [-1.89, 1.13, 23.96], [-3.69, 0.04, 25.4], [-3.54, 2.14, 26.91], [-3.68, 4.24, 6.71], [-5.52, 3.17, 8.14], [-5.52, 5.3, 9.58], [-3.68, 4.25, 12.5], [-5.52, 3.19, 13.94], [-5.52, 5.31, 15.38], [-3.68, 4.25, 18.36], [-5.52, 3.19, 19.8], [-5.52, 5.31, 21.24], [-3.8, 4.28, 24.1], [-5.58, 3.26, 25.73], [-5.33, 5.5, 27.17], [-7.36, 4.24, 6.71], [-1.84, 9.54, 8.14], [-7.36, -4.25, 9.58], [-7.36, 4.25, 12.5], [0.0, 0.0, 13.94], [-7.36, -4.25, 15.38], [-7.36, 4.25, 18.36], [0.0, 0.0, 19.8], [-7.36, -4.25, 21.24], [-7.3, 4.41, 24.29], [-0.07, 0.06, 25.35], [-7.63, -4.36, 27.12], [-7.36, -2.13, 6.71], [-1.84, 3.17, 8.14], [-1.84, 5.3, 9.58], [-7.36, -2.12, 12.5], [-1.84, 3.19, 13.94], [-1.84, 5.31, 15.38], [-7.36, -2.12, 18.36], [-1.84, 3.19, 19.8], [-1.84, 5.31, 21.24], [-7.21, -1.96, 24.43], [-1.85, 3.29, 25.37], [-2.14, 5.2, 27.01], [-1.84, 7.42, 6.71], [-3.68, 6.36, 8.14], [-1.84, -1.07, 9.58], [-1.84, 7.43, 12.5], [-3.68, 6.37, 13.94], [-1.84, -1.06, 15.38], [-1.84, 7.43, 18.36], [-3.68, 6.37, 19.8], [-1.84, -1.06, 21.24], [-1.62, 7.4, 24.23], [-3.57, 6.45, 25.4], [-1.79, -0.93, 26.88], [-4.65, 0.79, 39.49], [-4.83, -1.23, 39.43], [-6.43, -0.75, 38.13], [-3.07, 0.3, 38.12], [-4.59, 0.84, 36.63], [-4.91, -1.3, 36.63], [-6.43, -0.76, 35.17], [-3.08, 0.29, 35.17], [-4.59, 0.83, 33.69], [-4.91, -1.3, 33.7], [-6.43, -0.76, 32.24], [-3.07, 0.3, 32.23], [-4.58, 0.85, 30.75], [-4.89, -1.31, 30.74], [-6.46, -0.76, 29.33], [-2.96, 0.38, 29.46], [-0.97, 3.97, 39.49], [-1.15, 1.96, 39.43], [-2.75, 2.43, 38.13], [-6.75, -2.89, 38.12], [-0.92, 4.02, 36.63], [-1.23, 1.89, 36.63], [-2.76, 2.43, 35.17], [-6.75, -2.89, 35.17], [-0.92, 4.02, 33.69], [-1.23, 1.89, 33.7], [-2.75, 2.43, 32.23], [-6.75, -2.89, 32.23], [-0.91, 4.02, 30.73], [-1.24, 1.88, 30.71], [-2.82, 2.4, 29.29], [-6.67, -2.8, 29.42], [-2.81, -1.33, 39.49], [-4.83, 6.2, 39.43], [-4.59, -2.87, 38.13], [-3.07, 7.73, 38.12], [-2.75, -1.29, 36.63], [-4.91, 6.14, 36.63], [-4.6, -2.88, 35.17], [-3.08, 7.73, 35.17], [-2.76, -1.29, 33.69], [-4.91, 6.14, 33.7], [-4.59, -2.87, 32.23], [-3.07, 7.73, 32.22], [-2.74, -1.28, 30.72], [-4.92, 6.14, 30.73], [-4.62, -2.91, 29.26], [-2.92, 7.81, 29.46], [-6.49, -4.52, 39.49], [-8.51, 3.02, 39.43], [-0.91, 0.31, 38.13], [-6.75, 4.54, 38.12], [-6.43, -4.47, 36.63], [-8.59, 2.95, 36.63], [-0.92, 0.3, 35.17], [-6.75, 4.54, 35.17], [-6.44, -4.47, 33.69], [-8.59, 2.95, 33.7], [-0.92, 0.3, 32.22], [-6.75, 4.55, 32.24], [-6.43, -4.47, 30.75], [-8.59, 2.96, 30.74], [-0.94, 0.28, 29.24], [-6.7, 4.62, 29.51], [-2.81, 6.1, 39.49], [-2.99, 4.08, 39.43], [-4.59, 4.56, 38.13], [-1.23, 5.61, 38.12], [-2.75, 6.15, 36.63], [-3.07, 4.01, 36.63], [-4.6, 4.55, 35.17], [-1.24, 5.6, 35.17], [-2.76, 6.14, 33.69], [-3.07, 4.01, 33.7], [-4.59, 4.55, 32.24], [-1.23, 5.6, 32.23], [-2.74, 6.15, 30.75], [-3.08, 4.01, 30.74], [-4.64, 4.51, 29.35], [-1.12, 5.7, 29.48], [-6.49, 2.91, 39.49], [-6.67, 0.89, 39.43], [-8.27, 1.37, 38.13], [-4.91, 2.42, 38.12], [-6.43, 2.96, 36.63], [-6.75, 0.83, 36.63], [-8.27, 1.36, 35.17], [-4.91, 2.42, 35.17], [-6.43, 2.96, 33.7], [-6.75, 0.83, 33.7], [-8.28, 1.37, 32.24], [-4.9, 2.42, 32.24], [-6.42, 2.97, 30.78], [-6.74, 0.83, 30.77], [-8.25, 1.35, 29.31], [-4.85, 2.49, 29.49]], "largest_force_eV_per_A": 0.051}, "notes_on_the_results": {"warnings": ["The Fermi level has reached r²SCAN's own conduction band, whose carriers hold it back, so the barriers are less sure. The edges are read just behind the relaxed atoms."]}, "run_times": ["structure search with the learned potential PET-MAD and D3 (180 atoms): 246 s on 16 vCPUs (AMD EPYC).", "r²SCAN+rVV10 potentials and edges of a bulk crystal in our DFT code (3 atoms): 11 s on 16 vCPUs (Intel Xeon).", "HSE06 band edges of a bulk crystal in our DFT code (3 atoms): 8 s on 16 vCPUs (AMD EPYC).", "r²SCAN+rVV10 relaxation of a slab in our DFT code, 3 runs (84 to 180 atoms): 24 to 1,205 s each on 16 vCPUs (AMD EPYC, Intel Xeon).", "r²SCAN+rVV10 single point of a slab in our DFT code (180 atoms): 413 s on 60 vCPUs (AMD EPYC).", "r²SCAN+rVV10 single point of a slab in our DFT code, 2 runs (84 to 96 atoms): 56 to 92 s each on 16 vCPUs (Intel Xeon)."]}